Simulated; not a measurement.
{"material": "P4mm BaTiO₃(110) on P-4m2 AlGaAs₂(100) [zincblende (110)]", "family": "junctions of semiconductors and insulators", "design": {"substrate": "AlGaAs2", "film": "BaTiO3", "fit": 1}, "method": "One abrupt interface between two stoichiometric slabs in vacuum, at 0 K, with the film strained to the substrate. Indices are on the axes of each space group's standard setting. Each crystal was relaxed beforehand in r²SCAN+rVV10 in VASP. The learned potential PET-MAD ranked its faces and endings, and with D3 chose the arrangement, and but for magnetic metals and some other magnets set the film's thinning and inner displacements and each slab's far face, which DFT holds as they are. r²SCAN+rVV10 in our DFT code (PAW, 480 eV, dipole correction) relaxed up to 6 Å on each side of the interface, and the same atoms of each slab alone, for up to three pairs of endings. The values are those of the pair with the highest work of separation less the cost of its two cuts, which is the potential's less what the bare slabs gain in DFT. Band edges are those of the unstrained bulk crystals in HSE06, plus any spin–orbit shift from r²SCAN in VASP, lined up by the atoms' potentials in each slab's middle, and followed to the interface along any field there.", "check_against_measurements": {"summary": "The valence offsets were compared with published measurements on 103 pairs, whatever face was measured, and the conduction offsets on 40, many of them derived from measured gaps. They were 0.91 and 0.93 eV off (root mean square). Half of the valence offsets were within 0.38 eV, but 19 missed by over 1 eV, and the worst by 3.9 eV. Sorted afterwards, those with a face that is said to be made neutral by a partly filled plane, or with a warning of a field, did no better than predicting no change, and those with a gap of over 6 eV were about 1.2 eV off. The work and the dipole are unchecked. About a fifth of the library was added after this comparison: most of its magnets, ordered alloys and semimetals, every crystal of over 24 atoms, and those with Pr, Nd or a noble gas.", "properties": {"valence offset": {"bar": "missed, with a mean error in a change of 0.92 eV, against a bar of 0.35 and 1.76 for predicting no change", "least_change_taken_as_resolved": "0.95 eV"}, "conduction offset": {"bar": "missed, with a mean error in a change of 0.70 eV, against a bar of 0.35 and 1.42 for predicting no change", "least_change_taken_as_resolved": "0.95 eV"}}}, "warnings": ["Under this face, AlGaAs₂'s ordered cell has planes with unlike shares of Ga and Al, where a random alloy's are alike. So its bare levels and the values belong to this ordering and ending, and needn't be the alloy's.", "AlGaAs₂ is a small ordered cell, which stands for a crystal whose mixed atoms are usually disordered. Its gap and band edges may differ from a random one's by a few tenths of an eV.", "Nothing tests how far the two crystals would react in time, or whether this interface could be grown. Other faces, endings or oxygen contents can give very different values."], "caution": "Some of these results are doubtful; see the notes after them.", "substrate": {"formula": "AlGaAs2", "space_group": "P-4m2", "lattice_lengths_A": [3.996, 3.996, 5.672], "face": "(100)", "cells_in_the_ending": 1, "outer_planes_before_relaxing": "AlAs, GaAs at 2.0 Å", "on_the_relaxed_bare_face": "each element's outermost atom lies at a depth of 0.0 Å for As, 0.7 Å for Al and 2.2 Å for Ga", "hse06_gap_eV": 1.75, "r2scan_rvv10_gap_without_spin_orbit_coupling_eV": 1.46, "spin_orbit_coupling_included": true, "bare_ionisation_energy_eV": 5.42, "bare_electron_affinity_eV": 3.67}, "film": {"formula": "BaTiO3", "space_group": "P4mm", "lattice_lengths_A": [3.976, 3.976, 4.038], "face": "(110)", "cells_in_the_ending": 1, "outer_planes_before_relaxing": "O, BaTiO at 1.4 Å, O₂ at 2.8 Å (the cut goes through a plane of O₂, and leaves it partly filled, with O)", "on_the_relaxed_bare_face": "each element's outermost atom lies at a depth of 0.0 Å for O, 1.0 Å for Ba and 1.2 Å for Ti", "note": "The lattice lengths are the unstrained crystal's, and the bare levels the strained film's.", "hse06_gap_eV": 3.28, "r2scan_rvv10_gap_without_spin_orbit_coupling_eV": 2.21, "spin_orbit_coupling_included": true, "bare_ionisation_energy_eV": 6.89, "bare_electron_affinity_eV": 3.6}, "fit": "1 cell of BaTiO₃(110) on 1 of AlGaAs₂(100), with [001] along [010], in 22.7 Å² and 59 atoms; the film is strained by +0.9% and −1.0% in the plane and +0.2% along its normal", "values": {"valence_offset_eV": -3.21, "conduction_offset_eV": -1.68, "work_of_separation_J_per_m2": 1.68, "shortest_distance_across_A": 1.8, "interface_dipole_eV": -1.74, "alignment": "staggered (type II), with the lower conduction edge in BaTiO₃ and the higher valence edge in AlGaAs₂"}, "standard_errors": {"valence_offset_eV": 0.2, "conduction_offset_eV": 0.2, "interface_dipole_eV": 0.2}, "definitions": {"valence_offset_eV": "The film's valence edge less the substrate's.", "conduction_offset_eV": "The film's conduction edge less the substrate's.", "work_of_separation_J_per_m2": "The energy to part the interface into two relaxed slabs, with the film still strained.", "shortest_distance_across_A": "The shortest distance between an atom of the substrate and one of the film.", "interface_dipole_eV": "How far joining raises the film's levels against the substrate's, from where a common vacuum level puts them.", "standard_errors": "Rough allowances for tied endings, a field in a slab, charge in r²SCAN's bands or a semimetal's gap on the k-mesh. They aren't statistical, and leave out the method's own error."}, "search": ["the learned potential PET-MAD, with D3's dispersion, relaxed 32 placings of 2 pairs of endings, and has a work of separation of 1.77 J/m² for this one", "AlGaAs₂ ends, before relaxing and in one cell of its face, in AlAs, GaAs at 2.0 Å", "BaTiO₃ ends, before relaxing and in one cell of its face, in O, BaTiO at 1.4 Å, O₂ at 2.8 Å (the cut goes through a plane of O₂, and leaves it partly filled, with O)", "AlGaAs₂'s indices are on its ordered cell's axes, and its (100) is the (110) face of its parent zincblende"], "other_endings": ["in the same DFT with AlGaAs₂ ending in GaAs, AlAs at 2.0 Å, which ranks 0.55 J/m² behind: valence offset −3.18 eV, conduction offset −1.65 eV, dipole −1.80 eV and work of separation 1.13 J/m², with a bare ionisation energy of 5.51 eV for AlGaAs₂ and O–Ga nearest across (its joined cell's furthest atom, of O, moved 0.27 Å; less sure, for charge in r²SCAN's own bands)"], "bonding": "shortest distance across 1.80 Å (O–Al, the film's atom first); contacts within 1.17 times their covalent radii and 0.7 Å of both atoms' shortest: O–Al 4.4 per nm² at 1.80 Å, Ba–As 4.4 per nm² at 3.25 Å", "structure": {"cell_A": [[3.996, 0.0, 0.0], [0.0, 5.672, 0.0], [0.0, 0.0, 57.6]], "symbols": "Ga As Al As Ga As Al As Ga As Al As Ga As Al As Ga As Al As Ga As Al As O Ba Ti O O O Ba Ti O O O Ba Ti O O O Ba Ti O O O Ba Ti O O O Ba Ti O O O Ba Ti O O", "substrate_atoms": 24, "positions_from_the_learned_potential_A": [[3.99, 5.25, 7.88], [1.99, 4.08, 7.19], [2.0, 2.85, 9.32], [3.99, 1.43, 9.44], [0.0, 5.65, 11.43], [2.0, 4.22, 11.39], [2.0, 2.84, 13.41], [0.0, 1.42, 13.41], [0.0, 0.0, 15.41], [2.0, 4.25, 15.41], [2.0, 2.84, 17.41], [0.0, 1.42, 17.41], [0.0, 0.0, 19.41], [2.0, 4.25, 19.41], [2.0, 2.84, 21.4], [0.0, 1.42, 21.4], [0.0, 0.0, 23.4], [2.0, 4.25, 23.4], [2.0, 2.84, 25.42], [3.99, 1.42, 25.37], [3.99, 0.02, 27.41], [2.0, 4.26, 27.39], [2.0, 2.76, 29.34], [3.99, 1.34, 29.4], [2.12, 3.92, 50.41], [0.14, 5.34, 49.37], [2.15, 2.72, 49.16], [0.11, 2.35, 49.24], [2.1, 0.93, 47.89], [2.11, 3.85, 47.75], [0.15, 2.51, 46.38], [2.21, 5.4, 46.43], [0.08, 5.32, 46.43], [2.11, 3.89, 45.0], [2.11, 1.05, 45.0], [0.16, 5.31, 43.59], [2.2, 2.47, 43.59], [0.08, 2.47, 43.59], [2.11, 1.05, 42.19], [2.11, 3.89, 42.18], [0.16, 2.47, 40.78], [2.2, 5.31, 40.78], [0.08, 5.31, 40.77], [2.11, 3.89, 39.37], [2.11, 1.05, 39.36], [0.16, 5.31, 37.96], [2.2, 2.47, 37.96], [0.08, 2.47, 37.96], [2.12, 1.03, 36.48], [2.11, 3.86, 36.52], [0.16, 2.45, 35.19], [2.21, 5.33, 35.14], [0.06, 5.27, 35.1], [2.1, 3.81, 33.74], [2.08, 0.87, 33.59], [0.15, 5.18, 32.11], [2.22, 2.51, 32.5], [0.06, 2.35, 32.47], [2.05, 3.57, 30.95]], "relaxed_positions_A": [[3.99, 5.25, 7.88], [1.99, 4.08, 7.19], [2.0, 2.85, 9.32], [3.99, 1.43, 9.44], [0.0, 5.65, 11.43], [2.0, 4.22, 11.39], [2.0, 2.84, 13.41], [0.0, 1.42, 13.41], [0.0, 0.0, 15.41], [2.0, 4.25, 15.41], [2.0, 2.84, 17.41], [0.0, 1.42, 17.41], [0.0, 0.0, 19.41], [2.0, 4.25, 19.41], [2.0, 2.84, 21.4], [0.0, 1.42, 21.4], [0.0, 0.0, 23.4], [2.0, 4.25, 23.4], [1.99, 2.84, 25.42], [3.99, 1.42, 25.38], [3.98, 0.03, 27.41], [1.98, 4.27, 27.41], [1.99, 2.77, 29.36], [3.98, 1.36, 29.42], [2.13, 3.91, 50.4], [0.15, 5.33, 49.36], [2.16, 2.71, 49.15], [0.11, 2.35, 49.23], [2.11, 0.92, 47.88], [2.12, 3.85, 47.74], [0.16, 2.5, 46.38], [2.22, 5.4, 46.42], [0.09, 5.31, 46.42], [2.12, 3.88, 44.99], [2.12, 1.05, 44.99], [0.16, 5.3, 43.58], [2.21, 2.46, 43.58], [0.09, 2.47, 43.58], [2.12, 1.05, 42.18], [2.12, 3.88, 42.17], [0.16, 2.47, 40.77], [2.21, 5.3, 40.77], [0.09, 5.3, 40.76], [2.12, 3.88, 39.36], [2.12, 1.05, 39.35], [0.16, 5.3, 37.95], [2.21, 2.46, 37.95], [0.09, 2.47, 37.95], [2.12, 1.03, 36.49], [2.11, 3.86, 36.53], [0.17, 2.45, 35.17], [2.22, 5.32, 35.13], [0.07, 5.27, 35.11], [2.11, 3.81, 33.74], [2.08, 0.87, 33.6], [0.15, 5.18, 32.09], [2.23, 2.51, 32.49], [0.07, 2.36, 32.48], [2.06, 3.59, 30.97]], "largest_force_eV_per_A": 0.023}, "notes_on_the_results": {"warnings": ["The slab of BaTiO₃ carries a field, by which its levels are put 0.18 eV lower at the interface than in its middle. The values are less sure for that.", "BaTiO₃'s bare levels, and so the dipole, are those of its partly filled plane, and may be far from a real surface's. So may the line-up, where the crystals hardly bond.", "In r²SCAN's narrower gaps the two crystals' bands overlap, so charge that passes between them may make the offsets too small."]}, "run_times": ["structure search with the learned potential PET-MAD and D3 (59 atoms): 95 s on 16 vCPUs (Intel Xeon).", "r²SCAN+rVV10 potentials and edges of a bulk crystal in our DFT code, 2 runs (4 to 5 atoms): 7 s each on 16 vCPUs (Intel Xeon).", "HSE06 band edges of a bulk crystal in our DFT code, 2 runs (4 to 5 atoms): 9 to 14 s each on 16 vCPUs (AMD EPYC, Intel Xeon).", "r²SCAN+rVV10 relaxation of a slab in our DFT code, 5 runs (24 to 59 atoms): 32 to 371 s each on 16 vCPUs (AMD EPYC, Intel Xeon).", "r²SCAN+rVV10 single point of a slab in our DFT code, 5 runs (24 to 59 atoms): 13 to 92 s each on 16 vCPUs (AMD EPYC, Intel Xeon)."]}